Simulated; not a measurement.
{"series": "Paramagnetic Rh as an interstitial, at the charge +1, with S = 1", "what_changes": "the host or the site, and with them perhaps the atom that holds the spin", "about": "These values are gathered from the members' own records, and the series may have further members that aren't given here. A pair of members is compared in the methods that have both. The methods disagree on it if two put it in opposite orders, each by more than any stated margin, and it's otherwise too close to tell if one is within that margin. Signs are counted likewise. A percentage is null where the mean size is within the margin. Agreement between methods doesn't show that they're right.", "quantities": [{"quantity": "the isotropic hyperfine coupling of ¹⁰³Rh, in MHz", "methods_and_checks": ["These are calculated by DFT in VASP, in HSE06, a dielectric-dependent PBE0, r²SCAN and PBEsol, all at HSE06's static structure, with no spin–orbit coupling. Even in the hybrids, a small isotropic part can be off by tens of per cent or more for that reason, as each record's tests on radicals show. Each cell has one k-point. For the same spin density a coupling goes as 1/S. Against measured couplings, HSE06's median error in size was 7% for nuclei other than transition-metal guests' own, which passed our check, and 39% for those, which missed it: d³ and d⁵ ions were too small, and the d⁷ and d⁸ ions of Co, Ni and Cu too large."], "members": [{"member": "Rh_i(+1) in 4H-SiC", "note": "another state is close", "HSE06": 47.4, "DD-PBE0": 40.8, "r²SCAN": 54.3, "PBEsol": 23.9}, {"member": "Rh_i(+1) in silicon", "note": "In PBEsol this coupling differs between the one k-point and a mesh by 20% of the larger.", "HSE06": 30.8, "DD-PBE0": 20.3, "r²SCAN": 29.9, "PBEsol": 8.61}, {"member": "Rh_i(+1) in wurtzite GaN", "HSE06": 57.7, "DD-PBE0": 53.7, "r²SCAN": 65.5, "PBEsol": 32.0}, {"member": "Rh_i(+1) in zinc-blende GaAs", "HSE06": 45.5, "DD-PBE0": 32.7, "r²SCAN": 50.7, "PBEsol": 20.8}, {"member": "Rh_i(+1) in α-Al₂O₃", "HSE06": 71.6, "DD-PBE0": 80.1, "r²SCAN": 82.1, "PBEsol": 42.6}, {"member": "Rh_i(+1) in β-Si₃N₄", "HSE06": 74.0, "DD-PBE0": 75.8, "r²SCAN": 88.8, "PBEsol": 45.7}], "agreement": {"margin": 1.0, "all methods": {"on_each_member's_sign": {"agree": 6, "disagree": 0}, "on_each_pair's_order": {"agree": 14, "disagree": 1}}, "DD-PBE0 against HSE06": {"on_each_member's_sign": {"agree": 6, "disagree": 0}, "on_each_pair's_order": {"agree": 14, "disagree": 1}, "mean_difference": -3.93, "mean_absolute_difference_as_percent_of_the_mean_size": 13.5, "mean_absolute_difference_in_changes_between_members_as_percent_of_their_mean_size": 47.9}, "r²SCAN against HSE06": {"on_each_member's_sign": {"agree": 6, "disagree": 0}, "on_each_pair's_order": {"agree": 15, "disagree": 0}, "mean_difference": 7.38, "mean_absolute_difference_as_percent_of_the_mean_size": 14.1, "mean_absolute_difference_in_changes_between_members_as_percent_of_their_mean_size": 31.3}, "PBEsol against HSE06": {"on_each_member's_sign": {"agree": 6, "disagree": 0}, "on_each_pair's_order": {"agree": 15, "disagree": 0}, "mean_difference": -25.6, "mean_absolute_difference_as_percent_of_the_mean_size": 46.9, "mean_absolute_difference_in_changes_between_members_as_percent_of_their_mean_size": 16.2}}}, {"quantity": "the net spin in the space that is nearer to the guest than to any other atom, in electrons", "methods_and_checks": ["These are calculated by DFT in VASP, in HSE06, a dielectric-dependent PBE0, r²SCAN and PBEsol, all at HSE06's static structure, with no spin–orbit coupling. Even in the hybrids, a small isotropic part can be off by tens of per cent or more for that reason, as each record's tests on radicals show. Each cell has one k-point. For the same spin density a coupling goes as 1/S. Against measured couplings, HSE06's median error in size was 7% for nuclei other than transition-metal guests' own, which passed our check, and 39% for those, which missed it: d³ and d⁵ ions were too small, and the d⁷ and d⁸ ions of Co, Ni and Cu too large."], "members": [{"member": "Rh_i(+1) in 4H-SiC", "note": "another state is close", "HSE06": 1.113, "DD-PBE0": 1.051, "r²SCAN": 1.045, "PBEsol": 0.905}, {"member": "Rh_i(+1) in silicon", "HSE06": 0.852, "DD-PBE0": 0.669, "r²SCAN": 0.693, "PBEsol": 0.385}, {"member": "Rh_i(+1) in wurtzite GaN", "HSE06": 1.407, "DD-PBE0": 1.375, "r²SCAN": 1.35, "PBEsol": 1.24}, {"member": "Rh_i(+1) in zinc-blende GaAs", "HSE06": 1.261, "DD-PBE0": 1.092, "r²SCAN": 1.162, "PBEsol": 0.956}, {"member": "Rh_i(+1) in α-Al₂O₃", "HSE06": 1.511, "DD-PBE0": 1.536, "r²SCAN": 1.482, "PBEsol": 1.405}, {"member": "Rh_i(+1) in β-Si₃N₄", "HSE06": 1.641, "DD-PBE0": 1.641, "r²SCAN": 1.599, "PBEsol": 1.494}], "agreement": {"margin": 0.02, "all methods": {"on_each_member's_sign": {"agree": 6, "disagree": 0}, "on_each_pair's_order": {"agree": 15, "disagree": 0}}, "DD-PBE0 against HSE06": {"on_each_member's_sign": {"agree": 6, "disagree": 0}, "on_each_pair's_order": {"agree": 15, "disagree": 0}, "mean_difference": -0.0702, "mean_absolute_difference_as_percent_of_the_mean_size": 6.1, "mean_absolute_difference_in_changes_between_members_as_percent_of_their_mean_size": 29.8}, "r²SCAN against HSE06": {"on_each_member's_sign": {"agree": 6, "disagree": 0}, "on_each_pair's_order": {"agree": 15, "disagree": 0}, "mean_difference": -0.0757, "mean_absolute_difference_as_percent_of_the_mean_size": 5.8, "mean_absolute_difference_in_changes_between_members_as_percent_of_their_mean_size": 15.7}, "PBEsol against HSE06": {"on_each_member's_sign": {"agree": 6, "disagree": 0}, "on_each_pair's_order": {"agree": 15, "disagree": 0}, "mean_difference": -0.233, "mean_absolute_difference_as_percent_of_the_mean_size": 18.0, "mean_absolute_difference_in_changes_between_members_as_percent_of_their_mean_size": 43.9}}}]}